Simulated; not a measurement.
{"material": "Pm-3m ScAl₃(100) on Fm-3m PbTe(100)", "family": "metals on semiconductors and insulators", "design": {"substrate": "PbTe", "film": "ScAl3", "fit": 1}, "method": "One abrupt interface between two stoichiometric slabs in vacuum, at 0 K, with the film strained to the substrate. Indices are on the axes of each space group's standard setting. Each crystal was relaxed beforehand in r²SCAN+rVV10 in VASP. The learned potential PET-MAD ranked its faces and endings, and with D3 chose the arrangement, and but for magnetic metals and some other magnets set the film's thinning and inner displacements and each slab's far face, which DFT holds as they are. r²SCAN+rVV10 in our DFT code (PAW, 480 eV, dipole correction) relaxed up to 6 Å on each side of the interface, and the same atoms of each slab alone, for up to three pairs of endings. The values are those of the pair with the highest work of separation less the cost of its two cuts, which is the potential's less what the bare slabs gain in DFT. Band edges are those of the unstrained bulk crystals in HSE06, plus any spin–orbit shift, lined up by the atoms' potentials in each slab's middle, and followed to the interface along any field there. The spin–orbit shifts of PbTe are HSE06's own, on that build. They're how far the whole zone's edges move, against the mean potential, when the coupling is turned on.", "check_against_measurements": {"summary": "The barriers were compared with published measurements on 249 pairs, whatever face was measured and with a pair's two barriers related by its measured gap, and were 0.45 eV off for electrons and 0.53 for holes (root mean square), with the largest misses on wide gaps. Their differences between two substrates under one metal beat predicting none, though for electrons only narrowly without the gaps of over 5 eV, but those between two metals on one substrate didn't: they were 0.44 eV off against 0.38, though 70% of those measured at 0.2 eV or more had the right sign. The works were compared with those of 62 pairs, mostly from liquid drops on ceramics or glass and then raised by 28% (the median by which the solid metals' calculated surface energies exceed their liquids' measured surface tensions), and were 0.76 J/m² too high on average, most of all on nitrides, SiC and diamond, and their differences were worse than predicting none (1.04 against 0.54 J/m²). The dipole is unchecked. Where two metals' barriers were calculated to differ by 0.65 eV or more, the measured difference was typically a third of that, so a ranking of metals is the calculation's, and may not hold in real contacts. The 25 electron barriers that were calculated at 0.6 eV or less, with 1.5 eV or more for holes, were 0.5 eV too low on average. About a fifth of the library was added after this comparison: most of its magnets, ordered alloys and semimetals, every crystal of over 24 atoms, and those with Pr, Nd or a noble gas. Eleven electron barriers with those metals, seven of them Cr's, were then 0.77 eV off, or 0.43 without Cr on BN, which was 2.2 eV too low. Three more were stopped unfinished.", "properties": {"electron barrier": {"bar": "missed, with an error in a change of substrate of 0.63 eV, against a bar of 0.40 and 1.31 for predicting no change", "least_change_taken_as_resolved": "0.65 eV"}, "hole barrier": {"bar": "missed, with an error in a change of substrate of 0.80 eV, against a bar of 0.40 and 1.71 for predicting no change", "least_change_taken_as_resolved": "0.8 eV"}}, "failed": {"a barrier's change between two metals on one substrate": "an error of 0.44 eV, against a bar of 0.40 and 0.38 for predicting no change", "work of separation": "an error in a change of 1.04 J/m², against a bar of 0.45 and 0.54 for predicting no change"}}, "known_limit": "Against measurements of liquid metals on crystals with a gap, this method's works of separation did worse than predicting no change. They are those of ideal, clean faces, and can be many times the measured ones, above all on diamond, SiC and nitrides. Our DFT code often warns that a k-mesh, which is shifted off Γ, lacks the crystal's symmetry. For 107 bulk crystals with that warning, the HSE06 gaps were within 0.1 eV of VASP's. Its effect on the slabs is untested.", "warnings": ["Nothing tests how far the two crystals would react in time, or whether this interface could be grown. Other faces, endings or oxygen contents can give very different values."], "caution": "Some of these results are doubtful; see the notes after them.", "substrate": {"formula": "PbTe", "space_group": "Fm-3m", "lattice_lengths_A": [6.508, 6.508, 6.508], "face": "(100)", "cells_in_the_ending": 1, "outer_planes_before_relaxing": "PbTe, PbTe at 3.3 Å", "on_the_relaxed_bare_face": "each element's outermost atom lies at a depth of 0.0 Å for Te and 0.2 Å for Pb", "hse06_gap_eV": 0.2, "r2scan_rvv10_gap_without_spin_orbit_coupling_eV": 1.03, "spin_orbit_coupling_included": true, "bare_ionisation_energy_eV": 4.72, "bare_electron_affinity_eV": 4.52}, "film": {"formula": "ScAl3", "space_group": "Pm-3m", "lattice_lengths_A": [4.079, 4.079, 4.079], "face": "(100)", "cells_in_the_ending": 1, "outer_planes_before_relaxing": "ScAl, Al₂ at 2.0 Å", "on_the_relaxed_bare_face": "each element's outermost atom lies at a depth of 0.0 Å for Sc and 0.1 Å for Al", "note": "The lattice lengths are the unstrained crystal's, and the bare levels the strained film's.", "bare_work_function_eV": 3.83}, "fit": "5 cells of ScAl₃(100) on 4 of PbTe(100), with [02-1] along [011], in 84.7 Å² and 116 atoms; the film is strained by +0.9% and +0.9% in the plane and −0.3% along its normal", "values": {"electron_barrier_eV": null, "hole_barrier_eV": null, "work_of_separation_J_per_m2": 1.12, "shortest_distance_across_A": 2.81, "interface_dipole_eV": null}, "standard_errors": {"electron_barrier_eV": null, "hole_barrier_eV": null, "interface_dipole_eV": null}, "definitions": {"electron_barrier_eV": "The substrate's conduction edge less the Fermi level.", "hole_barrier_eV": "The Fermi level less the substrate's valence edge.", "work_of_separation_J_per_m2": "The energy to part the interface into two relaxed slabs, with the film still strained.", "shortest_distance_across_A": "The shortest distance between an atom of the substrate and one of the film.", "interface_dipole_eV": "How far joining raises the film's levels against the substrate's, from where a common vacuum level puts them.", "standard_errors": "Rough allowances for tied endings, a field in a slab, charge in r²SCAN's bands or a semimetal's gap on the k-mesh. They aren't statistical, and leave out the method's own error."}, "search": ["the learned potential PET-MAD, with D3's dispersion, relaxed 32 placings of 2 pairs of endings, and has a work of separation of 1.21 J/m² for this one", "PbTe ends, before relaxing and in one cell of its face, in PbTe, PbTe at 3.3 Å", "ScAl₃ ends, before relaxing and in one cell of its face, in ScAl, Al₂ at 2.0 Å"], "other_endings": null, "bonding": "shortest distance across 2.81 Å (Al–Te, the film's atom first); contacts within 1.17 times their covalent radii and 0.7 Å of both atoms' shortest: Al–Te 2.4 per nm² at 2.81 Å, Sc–Te 9.4 per nm² at 2.84–3.20 Å, Al–Pb 2.4 per nm² at 3.06 Å, Sc–Pb 7.1 per nm² at 3.13–3.54 Å", "structure": {"cell_A": [[9.203, 0.0, 0.0], [0.0, 9.203, 0.0], [0.0, 0.0, 46.08]], "symbols": "Pb Te Pb Te Pb Te Pb Te Pb Te Pb Te Pb Te Pb Te Pb Te Pb Te Pb Te Pb Te Pb Te Pb Te Pb Te Pb Te Pb Te Pb Te Pb Te Pb Te Pb Te Pb Te Pb Te Pb Te Pb Te Pb Te Pb Te Pb Te Al Al Sc Al Al Al Sc Al Al Al Sc Al Al Al Sc Al Al Al Sc Al Al Al Sc Al Al Al Sc Al Al Al Sc Al Al Al Sc Al Al Al Sc Al Al Al Sc Al Al Al Sc Al Al Al Sc Al Al Al Sc Al Al Al Sc Al", "substrate_atoms": 56, "positions_from_the_learned_potential_A": [[9.2, 0.01, 7.14], [2.3, 2.3, 6.99], [2.3, 2.3, 10.11], [9.2, 9.2, 10.21], [0.0, 0.0, 13.5], [2.3, 2.3, 13.5], [2.3, 2.3, 16.76], [0.0, 0.0, 16.76], [0.0, 0.0, 20.01], [2.3, 2.3, 20.01], [2.31, 2.28, 23.22], [9.19, 0.01, 23.09], [2.26, 0.86, 26.32], [4.97, 2.6, 26.69], [9.2, 4.61, 7.14], [2.3, 6.9, 6.99], [2.3, 6.9, 10.11], [9.2, 4.6, 10.21], [0.0, 4.6, 13.5], [2.3, 6.9, 13.5], [2.3, 6.9, 16.76], [0.0, 4.6, 16.76], [0.0, 4.6, 20.01], [2.3, 6.9, 20.01], [2.34, 6.9, 23.16], [9.2, 4.59, 23.17], [2.05, 4.23, 26.3], [4.11, 6.63, 26.69], [4.6, 0.01, 7.14], [6.9, 2.3, 6.99], [6.91, 2.3, 10.11], [4.6, 9.2, 10.21], [4.6, 0.0, 13.5], [6.9, 2.3, 13.5], [6.9, 2.3, 16.76], [4.6, 0.0, 16.76], [4.6, 0.0, 20.01], [6.9, 2.3, 20.01], [6.94, 2.32, 23.15], [4.6, 9.19, 23.18], [6.82, 8.35, 26.32], [8.54, 1.97, 26.65], [4.6, 4.61, 7.14], [6.9, 6.9, 6.99], [6.91, 6.9, 10.11], [4.6, 4.6, 10.21], [4.6, 4.6, 13.5], [6.9, 6.9, 13.5], [6.9, 6.9, 16.76], [4.6, 4.6, 16.76], [4.6, 4.6, 20.01], [6.9, 6.9, 20.01], [6.9, 6.93, 23.22], [4.59, 4.61, 23.12], [7.05, 4.97, 26.31], [0.55, 7.23, 26.68], [1.78, 0.93, 39.09], [8.22, 1.86, 39.09], [0.86, 2.77, 37.01], [9.14, 0.01, 37.07], [1.78, 0.93, 34.99], [8.22, 1.85, 34.99], [0.86, 2.77, 32.97], [9.14, 0.01, 32.95], [1.78, 0.9, 30.94], [8.21, 1.87, 30.95], [0.83, 2.76, 28.96], [9.14, 0.01, 29.04], [3.62, 6.45, 39.09], [0.86, 7.38, 39.09], [2.7, 8.29, 37.01], [1.78, 5.53, 37.07], [3.62, 6.45, 34.99], [0.86, 7.38, 34.99], [2.72, 8.29, 32.96], [1.79, 5.53, 32.96], [3.63, 6.45, 30.89], [0.87, 7.36, 30.95], [2.63, 8.21, 28.81], [1.77, 5.43, 29.07], [7.3, 8.3, 39.09], [4.54, 0.02, 39.09], [6.38, 0.93, 37.01], [5.46, 7.37, 37.07], [7.3, 8.29, 34.99], [4.54, 0.01, 34.99], [6.36, 0.94, 32.96], [5.46, 7.38, 32.95], [7.29, 8.34, 30.94], [4.54, 0.02, 30.83], [6.45, 1.03, 28.81], [5.54, 7.44, 28.95], [9.14, 4.61, 39.09], [6.38, 5.54, 39.09], [8.22, 6.45, 37.01], [7.3, 3.69, 37.07], [9.14, 4.61, 34.99], [6.38, 5.54, 34.99], [8.22, 6.46, 32.98], [7.29, 3.69, 32.96], [9.14, 4.62, 30.97], [6.34, 5.59, 30.93], [8.24, 6.47, 28.98], [7.31, 3.8, 29.09], [5.46, 2.77, 39.09], [2.7, 3.7, 39.09], [4.54, 4.61, 37.01], [3.62, 1.85, 37.07], [5.46, 2.77, 34.99], [2.7, 3.7, 34.99], [4.54, 4.61, 32.96], [3.62, 1.85, 32.95], [5.44, 2.77, 30.89], [2.73, 3.64, 30.93], [4.54, 4.62, 28.84], [3.53, 1.79, 28.95]], "relaxed_positions_A": [[9.2, 0.01, 7.14], [2.3, 2.3, 6.99], [2.3, 2.3, 10.11], [9.2, 9.2, 10.21], [0.0, 0.0, 13.5], [2.3, 2.3, 13.5], [2.3, 2.3, 16.76], [0.0, 0.0, 16.76], [0.0, 0.0, 20.01], [2.3, 2.3, 20.01], [2.3, 2.3, 23.14], [9.2, 0.0, 23.09], [2.23, 0.81, 26.3], [4.98, 2.58, 26.67], [9.2, 4.61, 7.14], [2.3, 6.9, 6.99], [2.3, 6.9, 10.11], [9.2, 4.6, 10.21], [0.0, 4.6, 13.5], [2.3, 6.9, 13.5], [2.3, 6.9, 16.76], [0.0, 4.6, 16.76], [0.0, 4.6, 20.01], [2.3, 6.9, 20.01], [2.32, 6.91, 23.12], [9.19, 4.6, 23.22], [2.11, 4.18, 26.29], [4.12, 6.64, 26.66], [4.6, 0.01, 7.14], [6.9, 2.3, 6.99], [6.91, 2.3, 10.11], [4.6, 9.2, 10.21], [4.6, 0.0, 13.5], [6.9, 2.3, 13.5], [6.9, 2.3, 16.76], [4.6, 0.0, 16.76], [4.6, 0.0, 20.01], [6.9, 2.3, 20.01], [6.91, 2.29, 23.11], [4.59, 9.2, 23.23], [6.87, 8.41, 26.3], [8.56, 2.01, 26.66], [4.6, 4.61, 7.14], [6.9, 6.9, 6.99], [6.91, 6.9, 10.11], [4.6, 4.6, 10.21], [4.6, 4.6, 13.5], [6.9, 6.9, 13.5], [6.9, 6.9, 16.76], [4.6, 4.6, 16.76], [4.6, 4.6, 20.01], [6.9, 6.9, 20.01], [6.91, 6.91, 23.14], [4.6, 4.61, 23.15], [6.99, 5.04, 26.29], [0.54, 7.2, 26.67], [1.78, 0.93, 39.13], [8.22, 1.86, 39.13], [0.86, 2.77, 37.05], [9.14, 0.01, 37.1], [1.78, 0.93, 35.03], [8.23, 1.85, 35.03], [0.87, 2.77, 32.99], [9.15, 0.01, 32.98], [1.79, 0.9, 30.95], [8.22, 1.87, 30.96], [0.87, 2.73, 28.95], [9.15, 0.01, 29.04], [3.62, 6.45, 39.13], [0.86, 7.38, 39.13], [2.7, 8.29, 37.05], [1.78, 5.53, 37.1], [3.62, 6.45, 35.03], [0.86, 7.38, 35.03], [2.72, 8.29, 32.98], [1.79, 5.53, 32.98], [3.62, 6.44, 30.9], [0.87, 7.36, 30.96], [2.65, 8.21, 28.82], [1.76, 5.44, 29.05], [7.3, 8.3, 39.13], [4.54, 0.01, 39.13], [6.38, 0.93, 37.05], [5.46, 7.37, 37.1], [7.3, 8.29, 35.03], [4.54, 0.01, 35.03], [6.37, 0.94, 32.98], [5.46, 7.38, 32.97], [7.3, 8.33, 30.95], [4.54, 0.01, 30.87], [6.44, 1.01, 28.82], [5.52, 7.44, 28.96], [9.15, 4.61, 39.13], [6.38, 5.54, 39.13], [8.22, 6.45, 37.05], [7.3, 3.69, 37.1], [9.15, 4.61, 35.03], [6.38, 5.54, 35.03], [8.22, 6.45, 32.99], [7.3, 3.69, 32.98], [9.15, 4.61, 30.96], [6.36, 5.56, 30.93], [8.22, 6.49, 28.96], [7.33, 3.79, 29.06], [5.46, 2.77, 39.13], [2.7, 3.7, 39.13], [4.54, 4.61, 37.05], [3.62, 1.85, 37.1], [5.46, 2.77, 35.03], [2.7, 3.69, 35.03], [4.54, 4.61, 32.98], [3.62, 1.85, 32.97], [5.46, 2.78, 30.9], [2.73, 3.66, 30.93], [4.55, 4.61, 28.81], [3.57, 1.78, 28.96]], "largest_force_eV_per_A": 0.018}, "notes_on_the_results": {"warnings": ["Spin–orbit coupling may close or invert PbTe's gap, so its edges may be out by a few tenths of an eV.", "The joined cell has rearranged, moving an atom of Te in PbTe by 2.9 Å, and another search could end elsewhere.", "The comparison with measurements had no search of the whole zone, and took every spin–orbit shift from r²SCAN, so it doesn't test how the edges of PbTe are found here."], "why_null": "Values of electron_barrier_eV, hole_barrier_eV, interface_dipole_eV and other_endings that aren't known to be sound are left out."}, "run_times": ["structure search with the learned potential PET-MAD and D3 (116 atoms): 246 s on 16 vCPUs (AMD EPYC).", "r²SCAN+rVV10 potentials and edges of a bulk crystal in our DFT code (2 atoms): 8 s on 16 vCPUs (Intel Xeon).", "HSE06 band edges of a bulk crystal in our DFT code (2 atoms): 7 s on 16 vCPUs (AMD EPYC).", "r²SCAN+rVV10 relaxation of a slab in our DFT code, 5 runs (56 to 116 atoms): 27 to 515 s each on 16 vCPUs (AMD EPYC, Intel Xeon).", "r²SCAN+rVV10 single point of a slab in our DFT code, 5 runs (56 to 116 atoms): 33 to 454 s each on 16 vCPUs (AMD EPYC, Intel Xeon).", "HSE06 band edges of PbTe, at listed points and over the zone, in our DFT code (2 atoms): 8 s on 16 vCPUs (AMD EPYC).", "HSE06 band edges of PbTe over the zone, without and with spin–orbit coupling, each started from r²SCAN, in our DFT code (2 atoms): 23 s on 16 vCPUs (Intel Xeon)."]}